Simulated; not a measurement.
{"formula": "Mg6RhGa2", "space_group": "P-62m", "property": "Bader charges", "method": {"name": "r²SCAN, with Bader's analysis of the density", "program": "our DFT code", "known_error": "In our tests on over 100 crystals, our DFT code's and VASP's mean charges of an element differed by 0.01 e in the median, and by about 0.3 e at most, in perchlorates, where our DFT code's match a calculation with all the electrons."}, "notes": ["A Bader charge is not an oxidation state: in a salt it's usually smaller, and in an alloy it also counts how the atoms share the space.", "Our own script averages the atoms' charges, and gives any maximum of the density on a bond between two like atoms of a non-metal or metalloid to those atoms.", "Electrons between the atoms, as in an electride, count as an atom's unless the density has a maximum there."], "values": {"mean_charges_e": {"Mg": 1.46, "Rh": -3.94, "Ga": -2.41}, "mean_basin_volumes_Å3": {"Mg": 7.3, "Rh": 45.5, "Ga": 39.8}}, "structure": {"cell": {"a": 7.824, "c": 3.182}, "sites": [["Mg", "3f", 0.3707, 0, 0], ["Mg", "3g", 0.7311, 0, 0.5], ["Rh", "1a", 0, 0, 0], ["Ga", "2d", "1/3", "2/3", 0.5]], "relaxed_in": "r²SCAN", "starting_structure": "a guess, made by putting other elements into a known structure and scaling its cell"}, "ground_state": {"method": "r²SCAN", "program": "our DFT code", "energy_above_hull_meV_per_atom": 34, "magnetic_order": "none"}, "run_times": {"this_property": ["Our DFT code, r²SCAN single point with Bader charges (9 atoms, 784 k-points): 24 s on 4 vCPUs (AMD EPYC)."]}}